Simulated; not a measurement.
{"formula": "La2Ir4AlSn3", "space_group": "P-4m2", "property": "orbital make-up of the electronic states", "method": {"name": "r²SCAN, with Löwdin's projections of the states", "program": "our DFT code", "known_error": "In our tests on 61 crystals, our DFT code and VASP agreed within 0.05 eV on a centre and 1 point on a share nine times in ten, but another choice of orbitals often changes a share by 10 to 60% of itself, and typically moves a centre by 0.1 eV, or by 0.3 for an early metal's d and 0.7 for a metal's p."}, "notes": ["Our DFT code projects the states on free atoms' orbitals, made orthogonal by Löwdin's method, and our own script averages over energy, so counts and shares are approximate.", "A shell's centre is the mean energy of the middle 80% of its filled states, over all its element's atoms, and its marks are the means around their 10% and 90% points. Its count includes its share of the bonds, so a formally empty shell has one too.", "Energies are from the Fermi level, and states are counted down to −12 eV, or −17 for La 5d, Al 3p, Sn 5s and Sn 5p. A shell may have gaps between its marks, so its centre is a mean and needn't be a level. Weight in a distant band can pull a mark far out, and the centre too.", "Densities of states are of both spins, and are converged to about 5%, except beside narrow peaks and in dips. Those at the Fermi level are averaged over about 0.1 eV, so beside a steep edge they take in its tail.", "The rest of the states lies in shells that aren't named, such as most elements' outer s, or in no orbital, as between the atoms. Most metals' empty p shells aren't projected on, so their neighbours' counts and shares take in part of that weight.", "The d shell of La is wide enough to take in part of the neighbours' states, so its weight in the filled states and at the Fermi level can be too high.", "The f shell of La is empty in the free atom, so its count is mixed in from other states, and its weight in the filled states and at the Fermi level depends much on the projection.", "These states are calculated without spin–orbit coupling, which would split Ir 5d and Sn 5p."], "values": {"filled_shells": {"La 5d": {"electrons_per_atom": 2.0, "centre_eV": -2.59, "lower_mark_eV": -6.9, "upper_mark_eV": -0.3}, "La 4f": {"electrons_per_atom": 0.2, "centre_eV": -1.78, "lower_mark_eV": -4.4, "upper_mark_eV": -0.2}, "Ir 5d": {"electrons_per_atom": 8.2, "centre_eV": -2.61, "lower_mark_eV": -4.5, "upper_mark_eV": -1.2}, "Al 3p": {"electrons_per_atom": 2.0, "centre_eV": -3.35, "lower_mark_eV": -7.8, "upper_mark_eV": -0.4}, "Sn 5s": {"electrons_per_atom": 1.3, "centre_eV": -8.21, "lower_mark_eV": -9.5, "upper_mark_eV": -3.3}, "Sn 5p": {"electrons_per_atom": 2.6, "centre_eV": -3.53, "lower_mark_eV": -5.7, "upper_mark_eV": -0.7}}, "states_at_the_fermi_level_per_eV_per_atom": 0.67, "mean_states_per_eV_per_atom_in_ranges_from_the_fermi_level": {"−1.5 to 0 eV": 0.59, "−0.3 to 0 eV": 0.66, "0 to 0.3 eV": 0.58, "0 to 1.5 eV": 0.52}, "shares_at_the_fermi_level_percent": {"Ir 5d": 31, "La 5d": 26, "Sn 5p": 20, "Al 3p": 10, "La 4f": 3, "Sn 5s": 2, "the rest": 8}, "states_at_the_fermi_level_per_eV_per_atom_of_its_element": {"La 5d": 0.89, "La 4f": 0.11, "Ir 5d": 0.52, "Al 3p": 0.65, "Sn 5s": 0.04, "Sn 5p": 0.44}}, "structure": {"cell": {"a": 4.41, "c": 10.919}, "sites": [["La", "2g", 0, 0.5, 0.2531], ["Ir", "1a", 0, 0, 0], ["Ir", "1b", 0.5, 0.5, 0], ["Ir", "2g", 0, 0.5, 0.6285], ["Al", "1c", 0.5, 0.5, 0.5], ["Sn", "1d", 0, 0, 0.5], ["Sn", "2g", 0, 0.5, 0.8683]], "relaxed_in": "r²SCAN", "starting_structure": "a guess, made by putting other elements into a known structure and scaling its cell"}, "ground_state": {"method": "r²SCAN", "program": "our DFT code", "energy_above_hull_meV_per_atom": 89, "magnetic_order": "none"}, "notes_on_the_results": {"notes": ["Within 1.5 eV of the Fermi level the density of states, per eV and atom and averaged over about 0.1 eV, is highest (1.03) at the lower end of that range. Within 1.5 eV of the Fermi level it is lowest (0.36) at the upper end of that range."]}, "run_times": {"this_property": ["Our DFT code, r²SCAN single point with density of states (10 atoms, 256 k-points, 1,350-point k-mesh for the density of states): 26 s on 16 vCPUs (AMD EPYC)."]}}